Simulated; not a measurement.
{"material": "Aea2 Si₂CN₄(100) on Fm-3m SrSe(100)", "family": "junctions of semiconductors and insulators", "design": {"substrate": "SrSe", "film": "Si2CN4", "fit": 1}, "method": "One abrupt interface between two stoichiometric slabs in vacuum, at 0 K, with the film strained to the substrate. Indices are on the axes of each space group's standard setting. Each crystal was relaxed beforehand in r²SCAN+rVV10 in VASP. The learned potential PET-MAD ranked its faces and endings, and with D3 chose the arrangement, and but for magnetic metals and some other magnets set the film's thinning and inner displacements and each slab's far face, which DFT holds as they are. r²SCAN+rVV10 in our DFT code (PAW, 480 eV, dipole correction) relaxed up to 6 Å on each side of the interface, and the same atoms of each slab alone, for up to three pairs of endings. The values are those of the pair with the highest work of separation less the cost of its two cuts, which is the potential's less what the bare slabs gain in DFT. Band edges are those of the unstrained bulk crystals in HSE06, plus any spin–orbit shift from r²SCAN in VASP, lined up by the atoms' potentials in each slab's middle, and followed to the interface along any field there.", "check_against_measurements": {"summary": "The valence offsets were compared with published measurements on 103 pairs, whatever face was measured, and the conduction offsets on 40, many of them derived from measured gaps. They were 0.91 and 0.93 eV off (root mean square). Half of the valence offsets were within 0.38 eV, but 19 missed by over 1 eV, and the worst by 3.9 eV. Sorted afterwards, those with a face that is said to be made neutral by a partly filled plane, or with a warning of a field, did no better than predicting no change, and those with a gap of over 6 eV were about 1.2 eV off. The work and the dipole are unchecked. About a fifth of the library was added after this comparison: most of its magnets, ordered alloys and semimetals, every crystal of over 24 atoms, and those with Pr, Nd or a noble gas.", "properties": {"valence offset": {"bar": "missed, with a mean error in a change of 0.92 eV, against a bar of 0.35 and 1.76 for predicting no change", "least_change_taken_as_resolved": "0.95 eV"}, "conduction offset": {"bar": "missed, with a mean error in a change of 0.70 eV, against a bar of 0.35 and 1.42 for predicting no change", "least_change_taken_as_resolved": "0.95 eV"}}}, "known_limit": "Our DFT code often warns that a k-mesh, which is shifted off Γ, lacks the crystal's symmetry. For 107 bulk crystals with that warning, the HSE06 gaps were within 0.1 eV of VASP's. Its effect on the slabs is untested.", "warnings": ["Nothing tests how far the two crystals would react in time, or whether this interface could be grown. Other faces, endings or oxygen contents can give very different values."], "substrate": {"formula": "SrSe", "space_group": "Fm-3m", "lattice_lengths_A": [6.251, 6.251, 6.251], "face": "(100)", "cells_in_the_ending": 1, "outer_planes_before_relaxing": "SrSe, SrSe at 3.1 Å", "on_the_relaxed_bare_face": "each element's outermost atom lies at a depth of 0.0 Å for Se and 0.1 Å for Sr", "hse06_gap_eV": 2.94, "r2scan_rvv10_gap_without_spin_orbit_coupling_eV": 2.6, "spin_orbit_coupling_included": true, "bare_ionisation_energy_eV": 4.92, "bare_electron_affinity_eV": 1.98}, "film": {"formula": "Si2CN4", "space_group": "Aea2", "lattice_lengths_A": [5.447, 13.937, 4.835], "face": "(100)", "cells_in_the_ending": 1, "outer_planes_before_relaxing": "SiN, CN₂ at 0.7 Å, SiN at 1.3 Å, SiN at 2.8 Å", "on_the_relaxed_bare_face": "each element's outermost atom lies at a depth of 0.0 Å for N, 0.5 Å for C and 0.5 Å for Si", "note": "The lattice lengths are the unstrained crystal's, and the bare levels the strained film's.", "hse06_gap_eV": 5.77, "r2scan_rvv10_gap_without_spin_orbit_coupling_eV": 4.9, "spin_orbit_coupling_included": false, "bare_ionisation_energy_eV": 7.67, "bare_electron_affinity_eV": 1.9}, "fit": "3 cells of Si₂CN₄(100) on 5 of SrSe(100), with [013] along [01-3], in 97.7 Å² and 207 atoms; the film is strained by +0.3% and −3.6% in the plane and +0.4% along its normal", "values": {"valence_offset_eV": -0.88, "conduction_offset_eV": 1.95, "work_of_separation_J_per_m2": 0.96, "shortest_distance_across_A": 2.37, "interface_dipole_eV": 1.87, "alignment": "straddling (type I), with the lower conduction edge in SrSe and the higher valence edge in SrSe"}, "standard_errors": {}, "definitions": {"valence_offset_eV": "The film's valence edge less the substrate's.", "conduction_offset_eV": "The film's conduction edge less the substrate's.", "work_of_separation_J_per_m2": "The energy to part the interface into two relaxed slabs, with the film still strained.", "shortest_distance_across_A": "The shortest distance between an atom of the substrate and one of the film.", "interface_dipole_eV": "How far joining raises the film's levels against the substrate's, from where a common vacuum level puts them."}, "search": ["the learned potential PET-MAD, with D3's dispersion, relaxed 32 placings, and has a work of separation of 0.96 J/m² for this one", "SrSe ends, before relaxing and in one cell of its face, in SrSe, SrSe at 3.1 Å", "Si₂CN₄ ends, before relaxing and in one cell of its face, in SiN, CN₂ at 0.7 Å, SiN at 1.3 Å, SiN at 2.8 Å"], "other_endings": [], "bonding": "shortest distance across 2.37 Å (Si–Se, the film's atom first); contacts within 1.17 times their covalent radii and 0.7 Å of both atoms' shortest: Si–Se 3.1 per nm² at 2.37–2.50 Å, N–Sr 8.2 per nm² at 2.46–3.08 Å, C–Sr 1.0 per nm² at 2.91 Å", "structure": {"cell_A": [[4.42, 8.84, 0.0], [-8.84, 4.42, 0.0], [0.0, 0.0, 50.4]], "symbols": "Sr Se Sr Se Sr Se Sr Se Sr Se Sr Se Sr Se Sr Se Sr Se Sr Se Sr Se Sr Se Sr Se Sr Se Sr Se Sr Se Sr Se Sr Se Sr Se Sr Se Sr Se Sr Se Sr Se Sr Se Sr Se Sr Se Sr Se Sr Se Sr Se Sr Se N Si N C N Si N N Si N C N Si N N Si N C N Si N N Si N C N Si N N Si N C N Si N N Si N C N Si N N Si N C N Si N N Si N C N Si N N Si N C N Si N N Si N C N Si N N Si N C N Si N N Si N C N Si N N Si N C N Si N N Si N C N Si N N Si N C N Si N N Si N C N Si N N Si N C N Si N N Si N C N Si N N Si N C N Si N N Si N C N Si N N Si N C N Si N", "substrate_atoms": 60, "positions_from_the_learned_potential_A": [[-2.21, 6.63, 7.55], [-4.42, 4.42, 7.46], [-4.42, 4.43, 10.58], [-2.21, 6.63, 10.61], [-2.21, 6.63, 13.72], [-4.42, 4.42, 13.72], [-4.42, 4.42, 16.84], [-2.21, 6.63, 16.84], [-2.19, 6.63, 19.97], [-4.44, 4.47, 20.1], [-4.28, 4.42, 23.34], [-2.06, 6.61, 23.22], [-2.21, 11.05, 7.55], [-4.42, 8.84, 7.46], [-4.42, 8.85, 10.58], [-2.21, 11.05, 10.61], [-2.21, 11.05, 13.72], [-4.42, 8.84, 13.72], [-4.42, 8.84, 16.84], [-2.21, 11.05, 16.84], [-2.22, 11.04, 19.97], [-4.38, 8.79, 20.06], [-4.34, 8.93, 23.41], [-2.25, 11.31, 23.12], [-6.63, 6.63, 7.55], [0.0, 0.0, 7.46], [-8.84, 4.43, 10.58], [-6.63, 6.63, 10.61], [-6.63, 6.63, 13.72], [0.0, 0.0, 13.72], [0.0, 0.0, 16.84], [-6.63, 6.63, 16.84], [-6.63, 6.64, 19.99], [-8.81, 4.43, 19.88], [4.19, 8.83, 22.96], [-6.78, 6.67, 23.36], [2.21, 6.63, 7.55], [0.0, 4.42, 7.46], [0.0, 4.43, 10.58], [2.21, 6.63, 10.61], [2.21, 6.63, 13.72], [0.0, 4.42, 13.72], [0.0, 4.42, 16.84], [2.21, 6.63, 16.84], [2.22, 6.62, 19.93], [-0.01, 4.4, 19.85], [0.04, 4.37, 22.9], [2.26, 6.51, 22.85], [-2.21, 2.21, 7.55], [0.0, 8.84, 7.46], [0.0, 8.85, 10.58], [-2.21, 2.21, 10.61], [-2.21, 2.21, 13.72], [0.0, 8.84, 13.72], [0.0, 8.84, 16.84], [-2.21, 2.21, 16.84], [-2.26, 2.2, 19.95], [-0.05, 8.84, 19.98], [-0.02, 8.9, 23.27], [-2.28, 2.2, 22.94], [-2.54, 6.5, 42.94], [-3.33, 7.79, 42.41], [-4.98, 8.01, 42.4], [-6.05, 7.42, 42.43], [0.23, 6.94, 42.47], [-1.25, 6.26, 41.92], [-2.46, 9.01, 41.63], [-1.48, 6.86, 40.28], [-1.69, 8.54, 40.14], [-0.22, 9.36, 39.94], [-4.99, 5.28, 39.67], [-3.88, 5.69, 39.43], [-2.23, 5.91, 39.06], [-2.82, 8.88, 38.89], [-2.1, 6.66, 37.52], [-2.98, 8.11, 37.36], [-4.64, 8.05, 37.0], [-5.7, 7.48, 36.87], [0.6, 6.96, 36.72], [-0.91, 6.31, 36.33], [-2.2, 9.06, 36.16], [-1.47, 6.85, 34.8], [-1.65, 8.53, 34.62], [-0.14, 9.19, 34.24], [-4.96, 5.28, 34.09], [-3.91, 5.84, 33.96], [-2.25, 5.91, 33.6], [-2.85, 8.88, 33.43], [-2.1, 6.66, 32.05], [-2.98, 8.11, 31.89], [-4.64, 8.05, 31.53], [-5.7, 7.48, 31.4], [0.6, 6.96, 31.25], [-0.91, 6.31, 30.86], [-2.2, 9.06, 30.69], [-1.43, 6.85, 29.31], [-1.6, 8.54, 29.17], [-0.12, 9.3, 28.8], [-4.93, 5.24, 28.63], [-3.85, 5.71, 28.42], [-2.19, 5.89, 28.1], [-2.77, 8.86, 27.96], [-2.03, 6.68, 26.55], [-2.79, 8.19, 26.38], [-4.47, 7.96, 25.9], [-5.46, 7.32, 26.22], [0.43, 7.5, 25.47], [-0.85, 6.33, 25.37], [-2.09, 9.11, 25.17], [-1.07, 2.08, 42.94], [-1.86, 3.37, 42.41], [-3.51, 3.59, 42.4], [-4.58, 3.0, 42.43], [-7.14, 6.94, 42.47], [0.23, 1.84, 41.92], [-0.99, 4.59, 41.63], [-0.01, 2.44, 40.28], [-0.21, 4.12, 40.14], [1.26, 4.94, 39.94], [0.91, 9.7, 39.67], [-2.41, 1.27, 39.43], [-0.76, 1.49, 39.06], [-1.35, 4.46, 38.89], [-0.63, 2.24, 37.52], [-1.51, 3.69, 37.36], [-3.16, 3.63, 37.0], [-4.23, 3.06, 36.87], [-6.77, 6.96, 36.72], [0.56, 1.89, 36.33], [-0.72, 4.64, 36.16], [0.01, 2.43, 34.8], [-0.18, 4.11, 34.62], [1.33, 4.77, 34.24], [0.93, 9.7, 34.09], [-2.43, 1.42, 33.96], [-0.77, 1.49, 33.6], [-1.37, 4.46, 33.43], [-0.63, 2.24, 32.05], [-1.51, 3.69, 31.89], [-3.16, 3.63, 31.53], [-4.23, 3.06, 31.4], [-6.77, 6.96, 31.25], [0.56, 1.89, 30.86], [-0.72, 4.64, 30.69], [0.04, 2.44, 29.31], [-0.15, 4.12, 29.16], [1.3, 4.92, 28.78], [0.98, 9.71, 28.55], [-2.37, 1.35, 28.27], [-0.69, 1.51, 28.06], [-1.34, 4.43, 27.96], [-0.39, 2.3, 26.52], [-1.22, 3.78, 26.36], [-2.93, 3.61, 25.92], [-4.02, 3.11, 25.99], [-6.48, 6.73, 26.48], [-7.85, 6.17, 25.59], [-0.39, 4.76, 25.29], [-4.01, 10.92, 42.94], [-4.81, 12.21, 42.41], [2.39, 8.01, 42.4], [1.32, 7.42, 42.43], [-1.24, 11.36, 42.47], [-2.72, 10.68, 41.92], [-8.35, 4.59, 41.63], [-2.96, 11.28, 40.28], [-7.58, 4.12, 40.14], [-6.11, 4.94, 39.94], [2.38, 5.28, 39.67], [-5.36, 10.11, 39.43], [-3.71, 10.33, 39.06], [-8.72, 4.46, 38.89], [-3.58, 11.08, 37.52], [-4.45, 12.53, 37.36], [2.73, 8.05, 37.0], [1.67, 7.48, 36.87], [-0.88, 11.38, 36.72], [-2.39, 10.73, 36.33], [-8.09, 4.64, 36.16], [-2.94, 11.28, 34.8], [-7.55, 4.11, 34.62], [-6.04, 4.77, 34.24], [2.4, 5.28, 34.09], [-5.38, 10.26, 33.96], [-3.72, 10.33, 33.6], [-8.74, 4.46, 33.43], [-3.58, 11.08, 32.05], [-4.45, 12.53, 31.89], [2.73, 8.05, 31.53], [1.67, 7.48, 31.4], [-0.88, 11.38, 31.25], [-2.39, 10.73, 30.86], [-8.09, 4.64, 30.69], [-2.92, 11.27, 29.31], [-7.53, 4.11, 29.16], [-6.05, 4.84, 28.82], [2.44, 5.25, 28.6], [-5.29, 10.07, 28.41], [-3.65, 10.31, 28.09], [-8.74, 4.43, 27.98], [-3.5, 11.08, 26.52], [-4.4, 12.52, 26.42], [2.75, 7.76, 26.12], [1.62, 7.57, 25.82], [-5.18, 2.74, 25.93], [-2.18, 10.75, 25.43], [-8.12, 4.59, 25.22]], "relaxed_positions_A": [[-2.21, 6.63, 7.55], [-4.42, 4.42, 7.46], [-4.42, 4.43, 10.58], [-2.21, 6.63, 10.61], [-2.21, 6.63, 13.72], [-4.42, 4.42, 13.72], [-4.42, 4.42, 16.84], [-2.21, 6.63, 16.84], [-2.2, 6.63, 19.98], [-4.45, 4.47, 20.11], [-4.34, 4.4, 23.38], [-2.08, 6.6, 23.24], [-2.21, 11.05, 7.55], [-4.42, 8.84, 7.46], [-4.42, 8.85, 10.58], [-2.21, 11.05, 10.61], [-2.21, 11.05, 13.72], [-4.42, 8.84, 13.72], [-4.42, 8.84, 16.84], [-2.21, 11.05, 16.84], [-2.23, 11.05, 19.96], [-4.4, 8.79, 20.08], [-4.37, 8.93, 23.42], [-2.3, 11.29, 23.1], [-6.63, 6.63, 7.55], [0.0, 0.0, 7.46], [-8.84, 4.43, 10.58], [-6.63, 6.63, 10.61], [-6.63, 6.63, 13.72], [0.0, 0.0, 13.72], [0.0, 0.0, 16.84], [-6.63, 6.63, 16.84], [-6.64, 6.64, 19.98], [-8.82, 4.44, 19.89], [4.17, 8.83, 22.96], [-6.79, 6.68, 23.38], [2.21, 6.63, 7.55], [0.0, 4.42, 7.46], [0.0, 4.43, 10.58], [2.21, 6.63, 10.61], [2.21, 6.63, 13.72], [0.0, 4.42, 13.72], [0.0, 4.42, 16.84], [2.21, 6.63, 16.84], [2.21, 6.62, 19.92], [-0.02, 4.4, 19.85], [0.01, 4.38, 22.89], [2.23, 6.53, 22.86], [-2.21, 2.21, 7.55], [0.0, 8.84, 7.46], [0.0, 8.85, 10.58], [-2.21, 2.21, 10.61], [-2.21, 2.21, 13.72], [0.0, 8.84, 13.72], [0.0, 8.84, 16.84], [-2.21, 2.21, 16.84], [-2.27, 2.21, 19.94], [-0.05, 8.84, 19.99], [-0.04, 8.91, 23.27], [-2.29, 2.22, 22.95], [-2.51, 6.5, 42.95], [-3.31, 7.79, 42.43], [-4.95, 8.0, 42.42], [-6.03, 7.42, 42.45], [0.26, 6.94, 42.48], [-1.22, 6.26, 41.93], [-2.44, 9.01, 41.64], [-1.46, 6.86, 40.29], [-1.66, 8.54, 40.16], [-0.19, 9.36, 39.95], [-4.96, 5.28, 39.69], [-3.86, 5.69, 39.45], [-2.21, 5.9, 39.08], [-2.8, 8.88, 38.91], [-2.08, 6.66, 37.54], [-2.96, 8.11, 37.37], [-4.61, 8.05, 37.01], [-5.68, 7.48, 36.89], [0.62, 6.96, 36.74], [-0.89, 6.31, 36.34], [-2.17, 9.06, 36.17], [-1.44, 6.85, 34.81], [-1.63, 8.53, 34.64], [-0.12, 9.19, 34.26], [-4.94, 5.27, 34.11], [-3.88, 5.84, 33.98], [-2.22, 5.9, 33.61], [-2.82, 8.87, 33.44], [-2.08, 6.66, 32.06], [-2.96, 8.11, 31.9], [-4.61, 8.05, 31.54], [-5.68, 7.48, 31.42], [0.62, 6.96, 31.26], [-0.89, 6.31, 30.87], [-2.17, 9.06, 30.7], [-1.41, 6.85, 29.32], [-1.58, 8.54, 29.18], [-0.11, 9.31, 28.81], [-4.91, 5.25, 28.65], [-3.82, 5.71, 28.44], [-2.16, 5.89, 28.11], [-2.75, 8.86, 27.97], [-2.02, 6.68, 26.57], [-2.77, 8.19, 26.39], [-4.46, 7.96, 25.93], [-5.44, 7.31, 26.24], [0.44, 7.47, 25.47], [-0.85, 6.32, 25.36], [-2.07, 9.12, 25.18], [-1.04, 2.08, 42.95], [-1.84, 3.37, 42.43], [-3.48, 3.58, 42.42], [-4.55, 3.0, 42.45], [-7.11, 6.94, 42.48], [0.25, 1.84, 41.93], [-0.96, 4.59, 41.64], [0.02, 2.44, 40.29], [-0.19, 4.12, 40.16], [1.28, 4.94, 39.95], [0.93, 9.7, 39.69], [-2.39, 1.27, 39.45], [-0.74, 1.48, 39.08], [-1.33, 4.46, 38.91], [-0.61, 2.24, 37.54], [-1.48, 3.69, 37.37], [-3.14, 3.63, 37.01], [-4.2, 3.06, 36.89], [-6.75, 6.96, 36.74], [0.58, 1.89, 36.34], [-0.7, 4.64, 36.17], [0.03, 2.43, 34.81], [-0.16, 4.11, 34.64], [1.35, 4.77, 34.26], [0.95, 9.69, 34.11], [-2.41, 1.42, 33.98], [-0.75, 1.48, 33.61], [-1.35, 4.45, 33.44], [-0.61, 2.24, 32.06], [-1.48, 3.69, 31.9], [-3.14, 3.63, 31.54], [-4.2, 3.06, 31.42], [-6.75, 6.96, 31.26], [0.58, 1.89, 30.87], [-0.7, 4.64, 30.7], [0.06, 2.44, 29.32], [-0.13, 4.12, 29.17], [1.32, 4.92, 28.8], [1.0, 9.72, 28.57], [-2.34, 1.35, 28.3], [-0.66, 1.51, 28.06], [-1.3, 4.43, 27.97], [-0.37, 2.3, 26.53], [-1.2, 3.77, 26.36], [-2.91, 3.59, 25.95], [-4.02, 3.12, 25.98], [-6.45, 6.7, 26.48], [-7.83, 6.16, 25.59], [-0.4, 4.74, 25.28], [-3.99, 10.92, 42.95], [-4.78, 12.21, 42.43], [2.41, 8.0, 42.42], [1.34, 7.42, 42.45], [-1.22, 11.36, 42.48], [-2.7, 10.68, 41.93], [-8.33, 4.59, 41.64], [-2.93, 11.28, 40.29], [-7.56, 4.12, 40.16], [-6.09, 4.94, 39.95], [2.4, 5.28, 39.69], [-5.33, 10.11, 39.45], [-3.68, 10.32, 39.08], [-8.69, 4.46, 38.91], [-3.55, 11.08, 37.54], [-4.43, 12.53, 37.37], [2.75, 8.05, 37.01], [1.69, 7.48, 36.89], [-0.85, 11.38, 36.74], [-2.36, 10.73, 36.34], [-8.07, 4.64, 36.17], [-2.92, 11.27, 34.81], [-7.52, 4.11, 34.64], [-6.01, 4.77, 34.26], [2.43, 5.27, 34.11], [-5.36, 10.26, 33.98], [-3.7, 10.32, 33.61], [-8.72, 4.45, 33.44], [-3.55, 11.08, 32.06], [-4.43, 12.53, 31.9], [2.75, 8.05, 31.54], [1.69, 7.48, 31.42], [-0.85, 11.38, 31.26], [-2.36, 10.73, 30.87], [-8.07, 4.64, 30.7], [-2.89, 11.27, 29.32], [-7.51, 4.11, 29.17], [-6.03, 4.85, 28.84], [2.46, 5.27, 28.62], [-5.26, 10.09, 28.43], [-3.62, 10.31, 28.1], [-8.71, 4.43, 27.98], [-3.48, 11.08, 26.53], [-4.4, 12.51, 26.42], [2.76, 7.76, 26.13], [1.62, 7.56, 25.82], [-5.18, 2.78, 25.86], [-2.19, 10.76, 25.41], [-8.13, 4.58, 25.22]], "largest_force_eV_per_A": 0.044}, "run_times": ["structure search with the learned potential PET-MAD and D3 (207 atoms): 648 s on 16 vCPUs (AMD EPYC).", "r²SCAN+rVV10 potentials and edges of a bulk crystal in our DFT code, 2 runs (2 to 14 atoms): 5 to 7 s each on 16 vCPUs (AMD EPYC, Intel Xeon).", "HSE06 band edges of a bulk crystal in our DFT code, 2 runs (2 to 14 atoms): 6 to 16 s each on 16 vCPUs (AMD EPYC).", "r²SCAN+rVV10 relaxation of a slab in our DFT code, 3 runs (60 to 207 atoms): 84 to 391 s each on 16 vCPUs (Intel Xeon).", "r²SCAN+rVV10 single point of a slab in our DFT code, 3 runs (60 to 207 atoms): 57 to 136 s each on 16 vCPUs (Intel Xeon)."]}